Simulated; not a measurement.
{"property": "how strain changes a point defect's energies", "host": "zinc-blende ZnS", "formula": "ZnS", "defect": "Ag on a site of Zn paired with a vacancy of S", "symbol": "Ag_Zn–v_S", "method": "Plane-wave PAW DFT, in a supercell of 256 sites with one k-point away from Γ, Gaussian smearing of 0.01 eV and no symmetry, at 0 K and without vibrations, dispersion or spin–orbit coupling. Each charge starts from its own lowest site, structure and spin, which a search of many sites, rebonded shapes and random moves had found in r²SCAN and HSE06, without strain and with an older build. Other low shapes or spins were tried again here, and any that came lower was taken. HSE06 relaxed the atoms to 0.005 eV/Å without strain, and to 0.01 at each strain of the series. DD-r²SCAN and r²SCAN each moved the atoms again, without strain. Each method has its own lattice and elastic constants, and its cutoff's middle is 390 eV in HSE06, 450 eV in DD-r²SCAN and 450 eV in r²SCAN. DD-r²SCAN is a dielectric-dependent global hybrid on r²SCAN, whose 18.4% of exact exchange is the inverse of r²SCAN's optical permittivity. G₀W₀ gives only the slope of the host's gap, on r²SCAN's orbitals and lattice and among 6×6×6 k-points. Each relaxed cell was searched for lower electronic states. A strained one starts from the unstrained structure and magnetic order, so another form may come lower under strain. Dipoles come from the stress less the perfect supercell's, averaged over the defect's own symmetry. Charged formation energies have Kumagai and Oba's correction, with r²SCAN's static permittivity and its slope in the strain. Their dipoles take the band edge's own slope, in place of the program's estimated offset.", "known_error": "Against measurements, and as a share of their mean size, HSE06 missed the volumes of 12 dopants in Si, Ge, GaAs and diamond by 20% on average, the pressure shifts of 16 levels in Si, Ge, GaAs and InP by 19%, and the traceless dipoles of 6 defects in Si and diamond by 26%, with every clear sign right. Most of those levels' shifts are largely the band's own. No other host was checked, and so no oxide or nitride.", "definitions": "Strain and stress are positive in tension. The conventional cell's a lies along x and its b in the plane of x and y, and tensors are listed as xx, yy, zz, yz, xz and xy. The elastic dipole is minus the formation energy's slope in the strain, with the atoms' chemical potentials fixed. The relaxation volume is that energy's slope in the pressure, where 1 Å³ is 6.24 meV/GPa. It's the crystal's change of volume at a fixed number of sites. An atom's listed neighbours are only its nearest, and may leave out bonds that are over about a tenth longer. So these volumes and the series leave out the new site that a vacancy's atom may take elsewhere, which its formation volume and enthalpy would include. A charged defect's values depend on where its electrons go, and have the Fermi level tied to the valence band's top unless they name the conduction band. Where a strain splits either edge, dipoles and slopes take its mean, while the series takes the highest valence state and the lowest conduction one. Under biaxial strain the crystal is a film on the named plane with a free face, and under uniaxial stress a bar along the named direction with free sides, both by linear elasticity. Slopes are for the printed orientation under each equivalent plane or direction. The series takes at each sign the one that lowers the energy most, as if the defect could turn. Each charge is oriented and turned by itself, so the difference of two charges' printed slopes needn't be a level's.", "notes": [], "host_crystal": {"space_group": "F-43m", "a_b_c_Å": {"HSE06": [5.425, 5.425, 5.425], "DD-r²SCAN": [5.393, 5.393, 5.393], "r²SCAN": [5.39, 5.39, 5.39]}, "volume_per_atom_Å3": {"HSE06": 19.96, "DD-r²SCAN": 19.61, "r²SCAN": 19.58}, "bulk_modulus_GPa": {"HSE06": 75, "DD-r²SCAN": 80, "r²SCAN": 79}, "elastic_constants_in_HSE06_GPa": {"C11": 103, "C12": 61, "C44": 48}, "band_gap_eV": {"HSE06": 3.28, "DD-r²SCAN": 3.93, "r²SCAN": 2.71}, "gap_under_pressure_meV_per_GPa": {"HSE06": 63.2, "DD-r²SCAN": 61.6, "r²SCAN": 58.5, "G₀W₀": 63.8}, "dipole_to_add_per_unit_charge_for_the_conduction_band_in_HSE06_eV": [4.7, 4.7, 4.7, 0.0, 0.0, 0.0]}, "states": [{"charge": 1, "net_spin_μB": 0, "structure_in_HSE06": {"point_group_within_0.04_Å": "3m", "in_words": "One Ag has 3 S at 2.43 Å, and lies 0.38 Å from a site of Zn, which in the perfect crystal has 4 neighbours at a mean 2.35 Å. A site of S, which in the perfect crystal has 4 neighbours at a mean 2.35 Å, is empty, with 1 Ag at 2.74 Å and 3 Zn at 2.94 Å from its middle. The host's other largest moves are Zn by 0.59 Å, Zn by 0.59 Å and Zn by 0.59 Å.", "nearest_atoms_Å": ["Ag 0.79 0.79 -0.79", "S 2.00 2.00 0.93", "S 2.00 -0.93 -2.00", "S -0.93 2.00 -2.00", "Zn 0.93 -2.48 2.48", "Zn -2.48 0.93 2.48", "Zn -2.48 -2.48 -0.93"]}, "Bader_charges_and_volumes_in_HSE06": "Ag +0.36 e and 26.1 Å³; the perfect host's S -0.98 e and 26.7 Å³; the perfect host's Zn +0.98 e and 13.2 Å³", "elastic_dipole_eV": {"HSE06": [10.2, 10.2, 10.2, 1.5, 1.5, -1.5], "DD-r²SCAN": [10.5, 10.5, 10.5, 1.6, 1.6, -1.6], "r²SCAN": [10.4, 10.4, 10.4, 1.6, 1.6, -1.6]}, "relaxation_volume_Å3": {"HSE06": 21.8, "DD-r²SCAN": 21.0, "r²SCAN": 21.1}, "relaxation_volume_with_the_Fermi_level_at_the_conduction_band_Å3": {"HSE06": 31.9, "DD-r²SCAN": 30.9, "r²SCAN": 30.5}, "slopes_of_the_formation_energy": {"meV_per_%_of_biaxial_strain": {"(0 0 1), (0 1 0), (1 0 0)": {"HSE06": -84, "DD-r²SCAN": -84, "r²SCAN": -83}}, "meV_per_%_of_strain_under_uniaxial_stress": {"[1 1 0], [1 0 -1], [0 1 -1]": {"HSE06": -28, "DD-r²SCAN": -27, "r²SCAN": -28}, "[1 -1 0], [0 1 1], [1 0 1]": {"HSE06": -58, "DD-r²SCAN": -58, "r²SCAN": -58}}}}, {"charge": -1, "net_spin_μB": 0, "structure_in_HSE06": {"point_group_within_0.04_Å": "3m", "in_words": "One Ag has 3 Zn at 2.73 Å and 3 S at 2.76 Å, and lies 1.04 Å from a site of Zn, which in the perfect crystal has 4 neighbours at a mean 2.35 Å. A site of S, which in the perfect crystal has 4 neighbours at a mean 2.35 Å, is empty, with 1 Ag at 1.30 Å and 3 Zn at 2.01 Å from its middle. The host's other largest moves are Zn by 0.33 Å, Zn by 0.33 Å and Zn by 0.33 Å.", "nearest_atoms_Å": ["Ag 0.38 0.38 -0.38", "Zn 0.81 -1.53 1.53", "Zn -1.53 -1.53 -0.81", "Zn -1.53 0.81 1.53", "S 2.26 2.26 0.37", "S 2.26 -0.37 -2.26", "S -0.37 2.26 -2.26"]}, "Bader_charges_and_volumes_in_HSE06": "Ag +0.01 e and 23.0 Å³", "elastic_dipole_eV": {"HSE06": [-10.9, -10.9, -10.9, 0.8, 0.8, -0.8], "DD-r²SCAN": [-11.8, -11.8, -11.8, 0.8, 0.8, -0.8], "r²SCAN": [-11.8, -11.8, -11.8, 0.9, 0.9, -0.9]}, "relaxation_volume_Å3": {"HSE06": -23.2, "DD-r²SCAN": -23.5, "r²SCAN": -24.1}, "relaxation_volume_with_the_Fermi_level_at_the_conduction_band_Å3": {"HSE06": -33.3, "DD-r²SCAN": -33.4, "r²SCAN": -33.4}, "slopes_of_the_formation_energy": {"meV_per_%_of_biaxial_strain": {"(0 0 1), (0 1 0), (1 0 0)": {"HSE06": 89, "DD-r²SCAN": 94, "r²SCAN": 95}}, "meV_per_%_of_strain_under_uniaxial_stress": {"[1 1 0], [1 0 -1], [0 1 -1]": {"HSE06": 53, "DD-r²SCAN": 55, "r²SCAN": 57}, "[1 -1 0], [0 1 1], [1 0 1]": {"HSE06": 38, "DD-r²SCAN": 41, "r²SCAN": 40}}}}], "levels": [{"transition": "(+1/-1)", "above_the_valence_band_eV": {"HSE06": 1.77, "DD-r²SCAN": 1.83, "r²SCAN": 1.03}, "growth_of_its_distance_from_the_valence_band_meV_per_GPa": {"HSE06": -141, "DD-r²SCAN": -139, "r²SCAN": -141}, "growth_of_its_distance_from_the_conduction_band_meV_per_GPa": {"HSE06": 204, "DD-r²SCAN": 201, "r²SCAN": 199}}], "agreement_of_the_methods": "Each of the defect's volumes and slopes has 3 methods. Of the 12 that aren't close to zero, they agree on every sign, and their range is a median 3% of the largest size. They agree on the order of the charges' volumes.", "series_in_HSE06": {"hydrostatic_pressure": {"volume_change_%": [-1.5, 0.0, 1.5], "pressure_GPa": [1.16, 0.0, -1.09], "band_gap_eV": [3.355, 3.284, 3.213], "charge_+1": {"change_in_formation_energy_meV": [152, 0, -155], "the_same_at_the_conduction_band_meV": [223, 0, -226], "mean_distance_from_Ag_to_its_3_nearest_S_Å": [2.422, 2.431, 2.44], "mean_distance_from_an_empty_site_of_S_to_its_neighbours_Å": [2.852, 2.89, 2.927]}, "charge_-1": {"change_in_formation_energy_meV": [-173, 0, 155], "mean_distance_from_Ag_to_its_3_nearest_Zn_Å": [2.703, 2.726, 2.749], "mean_distance_from_an_empty_site_of_S_to_its_neighbours_Å": [1.811, 1.835, 1.86]}, "(+1/-1)_above_the_valence_band_eV": [1.611, 1.773, 1.928]}, "biaxial_strain_on_(0 0 1)_unless_another_is_named": {"strain_%": [-2.0, -1.0, 0.0, 1.0, 2.0], "stress_GPa": [-1.97, -0.95, 0.0, 0.9, 1.75], "volume_change_per_unit_strain": 0.82, "band_gap_eV": [3.3, 3.295, 3.284, 3.194, 3.108], "rise_of_the_valence_top_beyond_its_mean_slope_meV": [58, 27, 0, 50, 95], "what_spin–orbit_coupling_would_add_to_that_rise_meV": [-1, -1, 0, -14, -19], "charge_+1": {"change_in_formation_energy_meV": [197, 105, 0, -41, -98], "the_same_at_the_conduction_band_meV": [213, 116, 0, -131, -274], "mean_distance_from_Ag_to_its_3_nearest_S_Å": [2.423, 2.426, 2.431, 2.435, 2.441], "mean_distance_from_an_empty_site_of_S_to_its_neighbours_Å": [2.849, 2.869, 2.89, 2.911, 2.932]}, "charge_-1": {"change_in_formation_energy_meV": [-263, -124, 0, 34, 59], "mean_distance_from_Ag_to_its_3_nearest_Zn_Å": [2.702, 2.714, 2.726, 2.738, 2.748], "mean_distance_from_an_empty_site_of_S_to_its_neighbours_Å": [1.81, 1.822, 1.835, 1.849, 1.862]}, "(+1/-1)_above_the_valence_band_eV": [1.544, 1.659, 1.773, 1.81, 1.852]}, "uniaxial_stress_along_[1 1 0]_unless_another_is_named": {"strain_%": [-1.0, 0.0, 1.0], "stress_GPa": [-0.96, 0.0, 0.93], "volume_change_per_unit_strain": 0.42, "band_gap_eV": [3.26, 3.284, 3.237], "rise_of_the_valence_top_beyond_its_mean_slope_meV": [42, 0, 25], "what_spin–orbit_coupling_would_add_to_that_rise_meV": [-13, 0, -5], "charge_+1": {"direction": ["[1 1 0]", null, "[1 -1 0]"], "change_in_formation_energy_meV": [66, 0, -36], "the_same_at_the_conduction_band_meV": [42, 0, -83], "mean_distance_from_Ag_to_its_3_nearest_S_Å": [2.43, 2.431, 2.435], "mean_distance_from_an_empty_site_of_S_to_its_neighbours_Å": [2.88, 2.89, 2.901]}, "charge_-1": {"direction": ["[1 1 0]", null, "[1 -1 0]"], "change_in_formation_energy_meV": [-97, 0, 9], "mean_distance_from_Ag_to_its_3_nearest_Zn_Å": [2.717, 2.726, 2.73], "mean_distance_from_an_empty_site_of_S_to_its_neighbours_Å": [1.83, 1.835, 1.844]}, "(+1/-1)_above_the_valence_band_eV": [1.692, 1.773, 1.796]}}, "run_times": ["r²SCAN relaxation and search for lower states of the perfect supercell, in the DFT code (256 atoms): 191 s on 32 vCPUs (AMD EPYC).", "r²SCAN relaxation, in the DFT code, 6 runs (255 atoms): 192 to 324 s each on 16 vCPUs (AMD EPYC 9755, Intel Xeon 6975P-C, Intel Xeon Platinum 8375C).", "HSE06 relaxation and search for lower states of the perfect supercell, in the DFT code (256 atoms): 50 s on one H200.", "HSE06 relaxation and search for lower states, in the DFT code, 2 runs (255 atoms): 65 to 67 s each on one H100.", "HSE06 relaxations and searches for lower states under strain of the perfect supercell, in the DFT code, 4 runs (256 atoms): 87 to 178 s each on one H200.", "HSE06 relaxations and searches for lower states under strain, in the DFT code, 2 runs (255 atoms): 415 to 419 s each on one H100.", "DD-r²SCAN relaxation and search for lower states of the perfect supercell, in the DFT code (256 atoms): 86 s on one H200.", "DD-r²SCAN relaxation and search for lower states, in the DFT code, 2 runs (255 atoms): 90 to 93 s each on one H100.", "r²SCAN relaxation and search for lower states, in the DFT code, 2 runs (255 atoms): 326 to 363 s each on 32 vCPUs (AMD EPYC 9755, Intel Xeon 6975P-C)."]}